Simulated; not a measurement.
{"formula": "Ca2Ni2Au", "space_group": "Immm", "property": "plasma frequency and Fermi velocity", "method": {"name": "r²SCAN", "program": "The DFT code and BoltzTraP2 26.3.1", "known_error": "In our tests on 28 metals, its plasma frequencies missed the measured ones by 13% in the median and were mostly too high, most of all in the magnets Fe and FeSn, at 1.7 and 2.6 times the measured."}, "notes": ["BoltzTraP2 interpolated the bands from 330 irreducible k-points. The sums over the Fermi surface are at 300 K, without spin–orbit coupling. The plasma frequency is Drude's, unscreened. All electrons are taken to have one mean free path λ, which isn't calculated. Correlations that make electrons heavier are left out."], "structure": {"cell": {"a": 4.344, "b": 5.174, "c": 8.551}, "sites": [["Ca", "4i", 0, 0, 0.2996], ["Ni", "4g", 0, 0.271, 0], ["Au", "2b", 0, 0.5, 0.5]], "relaxed_in": "r²SCAN", "starting_structure": "a guess, made by putting other elements into a known structure and scaling its cell"}, "values": {"plasma_frequency_eV": 3.84, "rms_fermi_velocity_1e5_m_per_s": 4.87, "resistivity_times_mean_free_path_1e-16_ohm_m2": 17.1, "lowest_plasma_frequency_eV": 3.48, "highest_plasma_frequency_eV": 4.11, "resistivity_times_mean_free_path_along_best_axis_1e-16_ohm_m2": 14.7, "resistivity_times_mean_free_path_along_worst_axis_1e-16_ohm_m2": 23.3}, "ground_state": {"method": "r²SCAN", "program": "dft", "energy_above_hull_meV_per_atom": 85, "magnetic_order": "none"}, "notes_on_the_results": {"notes": ["The plasma frequency is 4.11 eV along b, 3.91 along a and 3.48 along c, with a root mean square of 3.84. On their own k-mesh, these sums have 0.46 states per eV and atom at the Fermi level.", "The resistivity times λ is 14.7 × 10⁻¹⁶ Ω m² along b, 15.4 along a and 23.3 along c, with a harmonic mean of 17.1."]}, "run_times": {"this_property": ["r²SCAN single point with band energies, 3 runs (5 atoms, 576 k-points): from 16 s (bands at 130 k-points) to 24 s (bands at 320 k-points) on 4 vCPUs (AMD EPYC), summing to 60 s.", "BoltzTraP2, band interpolation and Boltzmann transport, 2 runs (5 atoms, 4 bands): 3 s (130 irreducible k-points) and 5 s (330 irreducible k-points) on 4 vCPUs (AMD EPYC).", "Together these used 4.5 vCPU-minutes."]}}